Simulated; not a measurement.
{"material": "amorphous Ga₁₀Ge₅Sb₅Te₈₀", "family": "chalcogenide glasses", "design": {"Ge": 5, "As": 0, "Sb": 5, "Si": 0, "Ga": 10, "chalcogens": {"Te": 100}}, "nominal_atomic_percent": {"Ga": 10, "Ge": 5, "Sb": 5, "Te": 80.0}, "method": "One small cell of this glass, which a learned potential quenched from the melt. r²SCAN-D3 in the DFT code relaxed the atoms without spin, in a cell whose volume the potential had set, and HSE06 was run on the result. A gap lies between a cell's highest filled and lowest empty levels at Γ. The gap without tail states leaves about four orbitals per hundred atoms out of each band. The formation energy is from the elements' crystals, with no correction. The quench is many orders of magnitude faster than any real melt's, and the glass has no hydrogen or pores, so a deposited film may be denser or lighter. This composition may crystallise or unmix when it is really melted. In tests r²SCAN-D3 lowered the potential's resting cells by 20 to 75 meV/atom, so the potential's structures are approximate.", "check_against_measurements": "None of these values has been checked against measurements.", "atoms_in_the_cell": {"Ga": 8, "Ge": 4, "Sb": 4, "Te": 64}, "shows_crystalline_order": false, "formation_energy_ev_per_atom": -0.017, "r2scan_gap_ev": 0.245, "r2scan_gap_without_tail_states_ev": 0.861, "hse06_gap_ev": 0.402, "hse06_gap_without_tail_states_ev": 1.173, "relaxation": {"converged": true, "steps": 37, "energy_change_ev": -4.156, "largest_force_left_ev_per_angstrom": 0.063}, "structure_from_the_learned_potential": {"cubic_cell_side_angstrom": 14.128, "positions_angstrom": {"Ga": [[1.409, 9.338, 3.985], [9.578, 0.612, 13.898], [4.136, 12.148, 5.288], [9.794, 8.42, 6.663], [11.612, 3.202, 7.251], [8.273, 3.901, 11.603], [12.607, 7.524, 3.98], [7.716, 3.136, 1.64]], "Ge": [[10.406, 1.236, 10.183], [4.065, 9.038, 1.0], [1.278, 2.612, 6.771], [1.119, 6.843, 0.945]], "Sb": [[7.439, 9.983, 9.174], [1.476, 9.753, 11.855], [5.312, 12.648, 1.123], [14.092, 13.114, 6.366]], "Te": [[1.308, 3.196, 0.123], [11.45, 2.071, 0.936], [5.179, 3.554, 7.864], [7.808, 6.948, 1.006], [1.492, 2.02, 11.702], [9.019, 8.49, 10.983], [5.82, 13.513, 8.842], [10.158, 10.901, 7.637], [0.275, 13.698, 13.094], [0.427, 12.191, 10.69], [3.158, 7.255, 13.45], [2.561, 4.345, 10.315], [1.711, 11.952, 4.244], [6.614, 9.382, 0.377], [9.967, 4.413, 1.258], [4.752, 0.504, 4.696], [7.301, 7.86, 7.351], [10.592, 5.137, 11.696], [3.244, 4.143, 5.98], [10.734, 3.893, 4.867], [11.368, 9.897, 10.412], [2.039, 5.621, 3.054], [13.742, 5.299, 13.655], [1.88, 0.558, 8.173], [8.66, 13.253, 1.796], [7.563, 13.972, 6.411], [10.127, 8.257, 4.095], [0.225, 10.67, 8.049], [13.83, 8.892, 1.943], [1.114, 7.876, 9.701], [6.705, 5.672, 4.517], [6.087, 12.177, 12.563], [4.919, 9.309, 10.693], [13.124, 4.944, 3.843], [7.315, 3.415, 5.989], [10.105, 13.34, 11.757], [8.268, 11.561, 5.306], [2.791, 11.302, 0.677], [0.034, 8.345, 5.956], [3.748, 8.088, 3.539], [2.679, 1.199, 2.956], [4.399, 14.001, 11.358], [11.868, 12.018, 4.635], [9.799, 10.463, 0.686], [5.555, 4.418, 2.321], [8.047, 2.224, 9.59], [14.033, 1.621, 4.768], [3.755, 7.558, 8.922], [4.122, 1.045, 0.556], [11.405, 0.656, 7.846], [11.577, 6.945, 7.909], [12.354, 11.774, 0.184], [13.882, 4.222, 8.09], [12.106, 2.845, 11.37], [6.597, 5.876, 11.395], [10.408, 7.761, 0.202], [5.786, 10.426, 4.15], [12.983, 8.7, 12.486], [4.685, 4.008, 12.083], [7.393, 2.058, 13.371], [8.237, 1.334, 3.488], [12.797, 13.385, 2.424], [9.803, 4.861, 8.41], [4.159, 11.549, 7.846]]}}, "structure_relaxed_by_dft": {"cubic_cell_side_angstrom": 14.128, "positions_angstrom": {"Ga": [[1.288, 9.378, 4.19], [9.499, 0.017, 13.662], [3.935, 12.449, 5.27], [9.947, 8.475, 6.921], [11.467, 3.456, 7.431], [7.811, 3.578, 11.725], [12.914, 7.148, 4.262], [8.106, 2.95, 1.613]], "Ge": [[10.228, 1.042, 10.138], [4.028, 9.102, 1.123], [1.185, 2.861, 6.748], [1.014, 6.622, 0.98]], "Sb": [[7.546, 10.204, 9.198], [2.104, 9.668, 11.963], [5.049, 12.693, 1.039], [14.084, 13.364, 6.489]], "Te": [[1.139, 2.79, 13.821], [11.616, 1.209, 0.63], [4.886, 3.955, 8.073], [8.113, 6.839, 0.93], [1.382, 1.884, 10.951], [9.276, 9.123, 11.084], [5.842, 13.573, 8.724], [10.451, 11.056, 7.359], [13.476, 13.312, 12.146], [1.463, 12.446, 10.588], [3.067, 7.326, 13.584], [2.243, 4.429, 10.286], [1.506, 12.012, 4.267], [6.509, 9.494, 0.617], [10.033, 4.667, 1.087], [4.489, 0.759, 4.446], [7.348, 8.2, 7.152], [10.181, 4.821, 11.953], [3.102, 4.572, 6.108], [10.674, 4.122, 4.913], [11.926, 10.323, 9.745], [2.378, 5.447, 2.845], [13.674, 5.103, 13.627], [2.127, 0.835, 8.031], [8.498, 12.861, 1.621], [7.577, 0.202, 5.48], [10.303, 7.586, 4.385], [0.362, 10.779, 8.461], [13.764, 8.627, 2.098], [1.542, 7.866, 9.771], [6.668, 5.529, 4.359], [6.03, 12.016, 12.575], [5.209, 9.288, 10.806], [13.213, 4.616, 3.819], [7.179, 3.734, 6.34], [9.683, 12.949, 11.352], [7.598, 11.585, 5.699], [2.534, 11.224, 0.771], [0.152, 8.23, 6.183], [3.6, 8.057, 3.625], [2.267, 1.239, 2.729], [4.721, 14.092, 11.158], [11.709, 12.489, 4.721], [10.459, 10.021, 3.005], [5.808, 3.91, 2.299], [7.979, 2.204, 9.501], [13.994, 1.602, 4.874], [4.093, 7.726, 8.76], [3.847, 1.072, 0.363], [11.311, 0.812, 7.78], [11.504, 7.128, 8.531], [12.965, 11.281, 14.016], [13.791, 4.587, 7.931], [11.815, 2.655, 11.541], [6.306, 5.653, 11.521], [10.01, 8.755, 0.489], [5.504, 10.764, 3.982], [13.362, 9.057, 12.216], [4.204, 4.067, 12.284], [7.433, 1.712, 13.522], [9.302, 0.968, 3.13], [12.873, 13.387, 2.248], [9.735, 4.976, 8.824], [4.069, 11.637, 7.776]]}}, "run_times": ["a learned potential's quench at 0.5 K/ps in LAMMPS, 4 melts to a run, 4 runs (400 atoms): 4,066 to 5,079 s each on 4 vCPUs (Intel Xeon).", "a learned potential's quench of 6 small cells in LAMMPS (80 atoms): 206 s on 4 vCPUs (AMD EPYC).", "r²SCAN-D3 relaxation, 6 runs (80 atoms): 283 to 1,072 s each on 16 vCPUs (AMD EPYC, Intel Xeon).", "r²SCAN-D3 single point, 6 runs (80 atoms): 10 to 24 s each on 16 vCPUs (AMD EPYC, Intel Xeon).", "HSE06 single point, 6 runs (80 atoms): 31 to 56 s each on 16 vCPUs (AMD EPYC, Intel Xeon)."]}